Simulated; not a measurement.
{"title": "Au dissolved in Ti₃SiC₂", "series": ["Au in conducting carbides, between the sites", "Au in conducting carbides, on a metal's site", "Au in conducting carbides, on a non-metal's site", "Guests in Ti₃SiC₂, between the sites", "Guests in Ti₃SiC₂, on the C site", "Guests in Ti₃SiC₂, on the Si site", "Guests in Ti₃SiC₂, on the Ti site"], "method": "Plane-wave PAW DFT in our DFT code, in a neutral periodic cell of the ideal crystal, of fixed size, at 0 K, with no zero-point energy or spin–orbit coupling. The learned potential PET-OMat-S 1.0 proposed starting structures, and gives none of the values. r²SCAN relaxed them with quicker settings: a 2×2×2 k-mesh, a smearing of 0.2 eV, coarser grids, larger cores for a host's late metals, and plane waves that fade out around 390 eV. r²SCAN's energies are single points at those structures, on a 6×6×4 mesh (interpolated from a coarser one) with that cutoff at 450 eV and a search for lower electronic and magnetic states, and are extrapolated from a smearing of 0.1 eV to none. PBEsol, RPBE and optB86b-vdW gave single points on the coarse mesh, with spin only where r²SCAN has moments and with those structures stretched to each one's own lattice, and take r²SCAN's correction for the mesh.", "definitions": "A solution energy is that of putting one guest atom in the crystal, and is positive where that costs energy. The guest comes from face-centred cubic Au. A removed host atom joins its own pure element (hexagonal close-packed Ti; diamond-cubic Si; diamond), so energies for different sites aren't for one equilibrium. A relaxation volume is by how much the defect would swell the crystal at a fixed shape (which the bulk modulus also assumes), from the cell's pressure. The strain energy is roughly what that swelling would take off the solution energy, and hasn't been taken off.", "known_errors": "These solution energies haven't been checked against measurements. In tests, a final mesh 1.6 times as dense moved 9 solution energies by 0.03 eV on average (0.9% of their size, and 0.06 eV at most). Cells of twice the size moved 15 solution energies by 0.05 eV on average (1.4% of their size, and 0.19 eV at most). VASP in our DFT code's place moved 9 solution energies by 0.01 eV on average (0.3% of their size, and 0.03 eV at most).", "host": {"name": "Ti₃SiC₂", "structure": "layered MAX phase", "space_group": "P6_3/mmc (194)", "r²SCAN lattice constants, Å": [3.067, 3.067, 17.681], "r²SCAN bulk modulus, GPa": 193, "supercell": "192 sites, at least 12.27 Å from their images", "formation energy, eV per atom": {"r²SCAN": -0.97, "PBEsol": -0.93, "RPBE": -0.86, "optB86b-vdW": -0.93}, "r²SCAN mean Bader charges, e": {"Ti": 1.63, "Si": -1.05, "C": -1.92}}, "sites": {"on the Ti site": {"solution energy, eV": {"against pure Ti": {"r²SCAN": 4.44, "PBEsol": 4.35, "RPBE": 4.19, "optB86b-vdW": 4.33}}, "agreement": "r²SCAN, PBEsol, RPBE and optB86b-vdW put it from 4.19 to 4.44 eV, a spread of 6% of r²SCAN's value.", "in r²SCAN": {"guest's nearest atoms' distances, Å": {"C": [2.44, 2.44, 2.46], "Si": [2.56, 2.56, 2.57], "Ti": [3.09, 3.09, 3.1, 3.1, 3.11, 3.11]}, "guest's Bader charge, e": -0.45, "guest's Bader volume, Å³": 19.5, "guest's moment, μB": 0.0, "relaxation volume, Å³": 3.1, "those distances in the perfect crystal, Å": {"C": [2.09, 2.09, 2.09], "Si": [2.7, 2.7, 2.7]}, "guest's distance from the site, Å": 0.52, "largest move of a host atom, Å": 0.3, "strain energy of the fixed cell, eV": 0.0, "atoms around the guest (x y z from it, Å)": "C -0.01 -1.81 1.64; C 1.57 0.92 1.64; C -1.59 0.92 1.64; Si -0.01 2.04 -1.54; Si -1.77 -1.01 -1.54; Si 1.78 -1.03 -1.54; Ti 1.50 -2.64 0.54; Ti 3.04 0.02 0.54; Ti -1.53 -2.64 0.54; Ti 1.52 2.65 0.54; Ti -3.07 0.02 0.54; Ti -1.55 2.65 0.54; Ti 1.51 -0.87 2.90; Ti -1.53 -0.87 2.89; Ti -0.01 1.76 2.90", "each Wyckoff site's energy over the lowest, with the quicker settings, eV": [["2a", 3.19], ["4f", 0.0]]}}, "on the Si site": {"solution energy, eV": {"against pure Si": {"r²SCAN": 0.76, "PBEsol": 1.0, "RPBE": 0.76, "optB86b-vdW": 0.85}}, "agreement": "r²SCAN, PBEsol, RPBE and optB86b-vdW put it from 0.76 to 1.00 eV, a spread of 32% of r²SCAN's value.", "in r²SCAN": {"guest's nearest atoms' distances, Å": {"Ti": [2.76, 2.76, 2.76, 2.76, 2.76, 2.76], "Si": [2.96, 2.96, 2.96, 2.97, 2.98, 2.98]}, "guest's Bader charge, e": -1.39, "guest's Bader volume, Å³": 23.0, "guest's moment, μB": 0.0, "relaxation volume, Å³": 6.6, "those distances in the perfect crystal, Å": {"Ti": [2.7, 2.7, 2.7, 2.7, 2.7, 2.7], "Si": [3.07, 3.07, 3.07, 3.07, 3.07, 3.07]}, "guest's distance from the site, Å": 0.0, "largest move of a host atom, Å": 0.12, "strain energy of the fixed cell, eV": 0.01, "atoms around the guest (x y z from it, Å)": "Ti 0.00 -1.77 -2.11; Ti 1.53 0.89 2.11; Ti 0.00 -1.77 2.11; Ti 1.54 0.89 -2.11; Ti -1.54 0.89 -2.11; Ti -1.54 0.89 2.11; Si 1.44 -2.58 0.00; Si 2.96 0.05 0.00; Si -1.44 -2.59 0.00; Si 1.53 2.54 0.00; Si -1.54 2.55 0.00; Si -2.98 0.06 0.00"}}, "on the C site": {"solution energy, eV": {"against pure C": {"r²SCAN": 5.77, "PBEsol": 5.6, "RPBE": 5.42, "optB86b-vdW": 5.67}}, "agreement": "r²SCAN, PBEsol, RPBE and optB86b-vdW put it from 5.42 to 5.77 eV, a spread of 6% of r²SCAN's value.", "in r²SCAN": {"guest's nearest atoms' distances, Å": {"Ti": [2.45, 2.51, 2.51, 2.57, 2.57], "C": [2.5, 2.5], "Si": [3.08, 3.08]}, "guest's Bader charge, e": -1.09, "guest's Bader volume, Å³": 20.6, "guest's moment, μB": 0.0, "relaxation volume, Å³": 14.2, "those distances in the perfect crystal, Å": {"Ti": [2.09, 2.09, 2.09, 2.19, 2.19, 2.19]}, "guest's distance from the site, Å": 0.98, "largest move of a host atom, Å": 1.41, "strain energy of the fixed cell, eV": 0.05, "atoms around the guest (x y z from it, Å)": "Ti -1.54 -0.90 -1.68; C -0.89 -2.28 0.52; C -2.41 0.37 0.52; Ti 0.71 2.33 -0.61; Ti 2.38 -0.55 -0.61; Ti -0.94 1.36 1.97; Ti 0.70 -1.50 1.97; Si -0.82 1.38 -2.62; Si 0.80 -1.41 -2.62; Ti -2.36 2.13 -0.52; Ti 0.66 -3.11 -0.52; C -0.86 3.05 0.60; C 2.21 -2.27 0.60; Ti 2.25 1.30 1.93; Ti -2.37 -1.37 1.81; C -0.86 -0.50 3.13"}}, "added, as an interstitial": {"solution energy, eV": {"r²SCAN": 1.33, "PBEsol": 1.4, "RPBE": 1.4, "optB86b-vdW": 1.54}, "agreement": "r²SCAN, PBEsol, RPBE and optB86b-vdW put it from 1.33 to 1.54 eV, a spread of 16% of r²SCAN's value.", "in r²SCAN": {"form": "The guest lies off the sites, 0.7 Å from the nearest. Empty or shared site: Si (3.8 Å from the guest). An atom of Si (2.3 Å from the guest) lies off the sites, 2.29 Å from an atom of Si. An atom of Si (4.0 Å from the guest) lies off the sites, 2.31 Å from an atom of Si.", "guest's nearest atoms' distances, Å": {"Si": [2.32, 2.54, 2.75, 2.83], "Ti": [2.55, 2.55, 2.8, 2.8]}, "guest's Bader charge, e": -1.7, "guest's Bader volume, Å³": 22.9, "guest's moment, μB": 0.0, "relaxation volume, Å³": 16.2, "atoms around the guest (x y z from it, Å)": "Si -0.46 2.27 0.00; Si 1.17 -2.26 0.00; Ti -0.40 -1.27 -2.17; Ti -0.40 -1.27 2.17; Si -1.88 -2.00 0.00; Ti 1.15 1.50 2.07; Ti 1.15 1.50 -2.07; Si 2.78 0.55 0.00; Ti -1.94 1.46 2.04; Ti -1.94 1.46 -2.04; C 1.14 -0.31 3.17; C 1.14 -0.31 -3.17", "strain energy of the fixed cell, eV": 0.07}}}, "run_times": ["r²SCAN relaxation of the perfect supercell, in our DFT code (192 atoms): 189 s on 16 vCPUs (AMD EPYC).", "r²SCAN single points at the full cutoff, on the fine mesh with a search for lower electronic states, and on the coarse mesh, in our DFT code (192 atoms): 899 s on 32 vCPUs (AMD EPYC).", "single points in PBEsol, RPBE, optB86b-vdW, in our DFT code (192 atoms): 313 s on 8 vCPUs (AMD EPYC).", "relaxations of a reference crystal or molecule in each functional, in our DFT code, 10 runs (1 to 12 atoms): 5 to 29 s each on 8 vCPUs (AMD EPYC, Intel Xeon).", "a search for single sites' forms with the learned potential PET-OMat-S 1.0, which only proposes structures, 3 runs (192 atoms): 129 to 305 s each on 4 vCPUs (AMD EPYC, Intel Xeon).", "r²SCAN relaxations of one site, in our DFT code, 3 runs (192 atoms): 288 to 803 s each on 8 vCPUs (AMD EPYC 9755).", "r²SCAN single points at the full cutoff, on the fine mesh with a search for lower electronic states, and on the coarse mesh, in our DFT code, 10 runs (192 to 193 atoms): 55 to 65 s each on one H100.", "single points in PBEsol, RPBE, optB86b-vdW, in our DFT code, 4 runs (192 to 193 atoms): 16 to 64 s each on one H100.", "a search for forms and paths with the learned potential PET-OMat-S 1.0, which only proposes structures (193 atoms): 1,773 s on 8 vCPUs (Intel Xeon).", "a stretch of the search for the lowest path, which is many r²SCAN relaxations and elastic bands, in our DFT code (193 atoms): 1,604 s on one H100."]}